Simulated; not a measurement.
{"series": "Adsorption of pyrrole on TiN(111)", "what_changes": "how the surface is ended", "about": "These values are gathered from the members' own records, and the series may have further members that aren't given here. A pair of members is compared in the methods that have both. The methods disagree on it if two put it in opposite orders, each by more than any stated margin, and it's otherwise too close to tell if one is within that margin. Signs are counted likewise. A percentage is null where the mean size is within the margin. Agreement between methods doesn't show that they're right.", "quantities": [{"quantity": "adsorption energy, in eV", "methods_and_checks": ["Plane-wave PAW DFT, with one adsorbate in a periodic slab's cell. A learned potential proposed the poses, r²SCAN+rVV10 relaxed the best, and the other functionals took its lowest structure, which they relaxed again on metals and left as it was elsewhere, so another form may be lower in them. Each value is for the lowest structure found in which the adsorbate stays whole, counted from the clean slab and the free adsorbate, and is negative for binding. A member that reacted in every start, or in effect in its lowest structure, is missing. Reactions weren't searched for and no barrier was calculated, so a member with no remark on a lower product may be only metastable too. Members can also differ in their cell, as each one's coverage shows, and unlike surfaces in their slab's thickness and in how fully they're ended."], "members": [{"member": "TiN(111), with a full layer of NH in the places of the next N", "note": "1.1 per nm²; hydrogen-bonded; its class is unchecked against measurements", "r²SCAN+rVV10": -0.47, "rev-vdW-DF2": -0.39, "vdW-DF2": -0.35}, {"member": "TiN(111), with a full layer of O in the places of the next N", "note": "1.1 per nm²; C bonded to the surface's Ti at 2.34 Å, with 3 Ti–N bonds of the slab opened; its class is unchecked against measurements", "r²SCAN+rVV10": -0.6, "rev-vdW-DF2": -0.49, "vdW-DF2": -0.98}, {"member": "TiN(111), with a full layer of O in the places of the next N, and H on one O in three", "note": "1.1 per nm²; hydrogen-bonded; its class is unchecked against measurements", "r²SCAN+rVV10": -0.67, "rev-vdW-DF2": -0.61, "vdW-DF2": -0.56}], "agreement": {"margin": 0.05, "all methods": {"on_each_member's_sign": {"agree": 3, "disagree": 0}, "on_each_pair's_order": {"agree": 2, "disagree": 1}}, "rev-vdW-DF2 against r²SCAN+rVV10": {"on_each_member's_sign": {"agree": 3, "disagree": 0}, "on_each_pair's_order": {"agree": 3, "disagree": 0}, "mean_difference": 0.0833, "mean_absolute_difference_as_percent_of_the_mean_size": 14.4, "mean_absolute_difference_in_changes_between_members_as_percent_of_their_mean_size": 25.0}, "vdW-DF2 against r²SCAN+rVV10": {"on_each_member's_sign": {"agree": 3, "disagree": 0}, "on_each_pair's_order": {"agree": 2, "disagree": 1}, "mean_difference": -0.05, "mean_absolute_difference_as_percent_of_the_mean_size": 35.1, "mean_absolute_difference_in_changes_between_members_as_percent_of_their_mean_size": 250.0}}}]}